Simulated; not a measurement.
{"material": "P-6m2 NbN(10-11) on Cmc2₁ Cs₂S₃(010)", "family": "metals on semiconductors and insulators", "design": {"substrate": "Cs2S3", "film": "NbN P-6m2", "fit": 1}, "method": "One abrupt interface between two stoichiometric slabs in vacuum, at 0 K, with the film strained to the substrate. Indices are on the axes of each space group's standard setting. Each crystal was relaxed beforehand in r²SCAN+rVV10 in VASP. The learned potential PET-MAD ranked its faces and endings, and with D3 chose the arrangement, and but for magnetic metals and some other magnets set the film's thinning and inner displacements and each slab's far face, which DFT holds as they are. r²SCAN+rVV10 in our DFT code (PAW, 480 eV, dipole correction) relaxed up to 6 Å on each side of the interface, and the same atoms of each slab alone, for up to three pairs of endings. The values are those of the pair with the highest work of separation less the cost of its two cuts, which is the potential's less what the bare slabs gain in DFT. Band edges are those of the unstrained bulk crystals in HSE06, plus any spin–orbit shift from r²SCAN in VASP, lined up by the atoms' potentials in each slab's middle, and followed to the interface along any field there.", "check_against_measurements": {"summary": "The barriers were compared with published measurements on 249 pairs, whatever face was measured and with a pair's two barriers related by its measured gap, and were 0.45 eV off for electrons and 0.53 for holes (root mean square), with the largest misses on wide gaps. Their differences between two substrates under one metal beat predicting none, though for electrons only narrowly without the gaps of over 5 eV, but those between two metals on one substrate didn't: they were 0.44 eV off against 0.38, though 70% of those measured at 0.2 eV or more had the right sign. The works were compared with those of 62 pairs, mostly from liquid drops on ceramics or glass and then raised by 28% (the median by which the solid metals' calculated surface energies exceed their liquids' measured surface tensions), and were 0.76 J/m² too high on average, most of all on nitrides, SiC and diamond, and their differences were worse than predicting none (1.04 against 0.54 J/m²). The dipole is unchecked. Where two metals' barriers were calculated to differ by 0.65 eV or more, the measured difference was typically a third of that, so a ranking of metals is the calculation's, and may not hold in real contacts. The 25 electron barriers that were calculated at 0.6 eV or less, with 1.5 eV or more for holes, were 0.5 eV too low on average. About a fifth of the library was added after this comparison: most of its magnets, ordered alloys and semimetals, every crystal of over 24 atoms, and those with Pr, Nd or a noble gas. Eleven electron barriers with those metals, seven of them Cr's, were then 0.77 eV off, or 0.43 without Cr on BN, which was 2.2 eV too low. Three more were stopped unfinished.", "properties": {"electron barrier": {"bar": "missed, with an error in a change of substrate of 0.63 eV, against a bar of 0.40 and 1.31 for predicting no change", "least_change_taken_as_resolved": "0.65 eV"}, "hole barrier": {"bar": "missed, with an error in a change of substrate of 0.80 eV, against a bar of 0.40 and 1.71 for predicting no change", "least_change_taken_as_resolved": "0.8 eV"}}, "failed": {"a barrier's change between two metals on one substrate": "an error of 0.44 eV, against a bar of 0.40 and 0.38 for predicting no change", "work of separation": "an error in a change of 1.04 J/m², against a bar of 0.45 and 0.54 for predicting no change"}}, "known_limit": "Against measurements of liquid metals on crystals with a gap, this method's works of separation did worse than predicting no change. They are those of ideal, clean faces, and can be many times the measured ones, above all on diamond, SiC and nitrides.", "warnings": ["Nothing tests how far the two crystals would react in time, or whether this interface could be grown. Other faces, endings or oxygen contents can give very different values."], "caution": "Some of these results are doubtful; see the notes after them.", "substrate": {"formula": "Cs2S3", "space_group": "Cmc2_1", "lattice_lengths_A": [7.67, 10.953, 7.985], "face": "(010)", "cells_in_the_ending": 1, "outer_planes_before_relaxing": "Cs, Cs at 0.4 Å, S₂ at 1.1 Å, S at 1.5 Å", "on_the_relaxed_bare_face": "each element's outermost atom lies at a depth of 0.0 Å for Cs and 0.9 Å for S", "hse06_gap_eV": 2.42, "r2scan_rvv10_gap_without_spin_orbit_coupling_eV": 1.62, "spin_orbit_coupling_included": true, "bare_ionisation_energy_eV": 3.31, "bare_electron_affinity_eV": 0.9}, "film": {"formula": "NbN", "space_group": "P-6m2", "lattice_lengths_A": [2.948, 2.948, 2.873], "face": "(10-11)", "cells_in_the_ending": 1, "outer_planes_before_relaxing": "Nb, N at 0.3 Å, Nb at 1.9 Å, N at 2.2 Å", "on_the_relaxed_bare_face": "each element's outermost atom lies at a depth of 0.0 Å for Nb and 0.3 Å for N", "note": "The lattice lengths are the unstrained crystal's, and the bare levels the strained film's.", "bare_work_function_eV": 3.32}, "fit": "10 cells of NbN(10-11) on 2 of Cs₂S₃(010), with [10-1-2] along [001], in 122.5 Å² and 220 atoms; the film is strained by +4.1% and +3.9% in the plane and −1.9% along its normal", "values": {"electron_barrier_eV": 0.22, "hole_barrier_eV": 2.2, "work_of_separation_J_per_m2": 1.66, "shortest_distance_across_A": 2.39, "interface_dipole_eV": 2.21}, "standard_errors": {"electron_barrier_eV": 0.2, "hole_barrier_eV": 0.2, "interface_dipole_eV": 0.2}, "definitions": {"electron_barrier_eV": "The substrate's conduction edge less the Fermi level.", "hole_barrier_eV": "The Fermi level less the substrate's valence edge.", "work_of_separation_J_per_m2": "The energy to part the interface into two relaxed slabs, with the film still strained.", "shortest_distance_across_A": "The shortest distance between an atom of the substrate and one of the film.", "interface_dipole_eV": "How far joining raises the film's levels against the substrate's, from where a common vacuum level puts them.", "standard_errors": "Rough allowances for tied endings, a field in a slab, charge in r²SCAN's bands or a semimetal's gap on the k-mesh. They aren't statistical, and leave out the method's own error."}, "search": ["the learned potential PET-MAD, with D3's dispersion, relaxed 32 placings, and has a work of separation of 1.72 J/m² for this one", "Cs₂S₃ ends, before relaxing and in one cell of its face, in Cs, Cs at 0.4 Å, S₂ at 1.1 Å, S at 1.5 Å", "NbN ends, before relaxing and in one cell of its face, in Nb, N at 0.3 Å, Nb at 1.9 Å, N at 2.2 Å"], "other_endings": [], "bonding": "shortest distance across 2.39 Å (Nb–S, the film's atom first); contacts within 1.17 times their covalent radii and 0.7 Å of both atoms' shortest: Nb–S 7.3 per nm² at 2.39–2.71 Å, Nb–Cs 5.7 per nm² at 3.23–4.05 Å, N–Cs 3.3 per nm² at 3.38–3.63 Å", "structure": {"cell_A": [[0.0, 7.985, 0.0], [-15.341, 0.0, 0.0], [0.0, 0.0, 48.0]], "symbols": "Cs Cs S S S S S S Cs Cs Cs Cs S S S S S S Cs Cs Cs Cs S S S S S S Cs Cs Cs Cs S S S S S S Cs Cs Cs Cs S S S S S S Cs Cs Cs Cs S S S S S S Cs Cs Cs Cs S S S S S S Cs Cs Cs Cs S S S S S S Cs Cs N Nb N Nb N Nb N Nb N Nb N Nb N Nb N Nb N Nb N Nb N Nb N Nb N Nb N Nb N Nb N Nb N Nb N Nb N Nb N Nb N Nb N Nb N Nb N Nb N Nb N Nb N Nb N Nb N Nb N Nb N Nb N Nb N Nb N Nb N Nb N Nb N Nb N Nb N Nb N Nb N Nb N Nb N Nb N Nb N Nb N Nb N Nb N Nb N Nb N Nb N Nb N Nb N Nb N Nb N Nb N Nb N Nb N Nb N Nb N Nb N Nb N Nb N Nb N Nb N Nb N Nb N Nb N Nb N Nb N Nb", "substrate_atoms": 80, "positions_from_the_learned_potential_A": [[-7.67, 0.15, 6.82], [-3.84, 5.56, 7.01], [-5.51, 2.64, 7.74], [-2.16, 2.64, 7.75], [-3.84, 1.47, 8.16], [-7.68, 5.48, 9.09], [-5.98, 6.64, 9.53], [-1.7, 6.63, 9.53], [-7.67, 1.77, 10.31], [-3.84, 3.89, 10.64], [-3.84, 7.94, 12.14], [-7.67, 5.72, 12.51], [-1.67, 2.65, 13.22], [-6.0, 2.65, 13.22], [-7.67, 1.49, 13.67], [-3.84, 5.49, 14.59], [-2.16, 6.64, 15.05], [-5.51, 6.64, 15.05], [-3.84, 1.72, 15.76], [-7.67, 3.95, 16.13], [-7.67, 7.94, 17.61], [-3.84, 5.72, 17.98], [-5.51, 2.65, 18.7], [-2.16, 2.65, 18.7], [-3.84, 1.49, 19.15], [-7.67, 5.49, 20.07], [-6.0, 6.64, 20.52], [-1.67, 6.64, 20.52], [-7.67, 1.72, 21.24], [-3.84, 3.95, 21.61], [-3.77, 0.14, 22.68], [-7.55, 5.92, 23.49], [-1.79, 2.74, 24.16], [-5.94, 2.43, 24.29], [-7.81, 1.55, 24.61], [-4.9, 6.0, 27.28], [-0.7, 7.07, 27.83], [-6.46, 7.32, 27.75], [-3.46, 1.1, 26.79], [-7.78, 4.15, 26.85], [-0.0, 0.15, 6.82], [-11.51, 5.56, 7.01], [-13.18, 2.64, 7.74], [-9.83, 2.64, 7.75], [-11.51, 1.47, 8.16], [-0.01, 5.48, 9.09], [-13.65, 6.64, 9.53], [-9.37, 6.63, 9.53], [-15.34, 1.77, 10.31], [-11.51, 3.89, 10.64], [-11.51, 7.94, 12.14], [-15.34, 5.72, 12.51], [-9.34, 2.65, 13.22], [-13.67, 2.65, 13.22], [-15.34, 1.49, 13.67], [-11.51, 5.49, 14.59], [-9.83, 6.64, 15.05], [-13.18, 6.64, 15.05], [-11.51, 1.72, 15.76], [-15.34, 3.95, 16.13], [-15.34, 7.94, 17.61], [-11.51, 5.72, 17.98], [-13.18, 2.65, 18.7], [-9.83, 2.65, 18.7], [-11.51, 1.49, 19.15], [-15.34, 5.49, 20.07], [-13.67, 6.64, 20.52], [-9.34, 6.64, 20.52], [-15.34, 1.72, 21.24], [-11.51, 3.95, 21.61], [-11.54, 7.92, 22.97], [-15.25, 5.83, 23.58], [-9.32, 2.83, 23.96], [-13.72, 2.48, 24.12], [-0.16, 1.49, 24.59], [-12.65, 6.09, 25.99], [-9.59, 6.96, 27.84], [-12.78, 7.11, 27.82], [-11.26, 1.73, 26.51], [-15.19, 3.97, 26.91], [-8.11, 3.7, 41.18], [-6.57, 5.1, 40.91], [-8.11, 5.74, 39.39], [-8.1, 3.47, 39.09], [-6.57, 3.98, 37.51], [-8.11, 5.67, 37.2], [-6.57, 6.2, 35.64], [-6.57, 3.91, 35.32], [-8.11, 4.42, 33.78], [-6.57, 6.13, 33.45], [-6.57, 2.65, 31.9], [-8.1, 4.37, 31.55], [-6.59, 4.82, 30.04], [-5.01, 6.64, 29.7], [-9.64, 7.69, 41.18], [-8.1, 1.11, 40.91], [-9.64, 1.75, 39.39], [-9.64, 7.46, 39.09], [-8.11, 7.97, 37.51], [-9.64, 1.68, 37.2], [-8.11, 2.2, 35.64], [-8.11, 7.9, 35.32], [-9.64, 0.42, 33.77], [-8.11, 2.13, 33.46], [-8.11, 6.64, 31.89], [-9.64, 0.35, 31.53], [-8.09, 0.91, 30.11], [-6.56, 2.59, 29.82], [-11.18, 3.7, 41.18], [-9.64, 5.1, 40.91], [-11.17, 5.74, 39.39], [-11.17, 3.47, 39.09], [-9.64, 3.98, 37.51], [-11.17, 5.67, 37.2], [-9.64, 6.2, 35.64], [-9.64, 3.91, 35.32], [-11.17, 4.42, 33.77], [-9.64, 6.13, 33.45], [-9.64, 2.64, 31.9], [-11.18, 4.37, 31.55], [-9.64, 4.79, 30.06], [-8.07, 6.6, 29.68], [-12.71, 7.69, 41.18], [-11.17, 1.11, 40.91], [-12.71, 1.75, 39.39], [-12.71, 7.46, 39.09], [-11.17, 7.97, 37.51], [-12.71, 1.68, 37.2], [-11.17, 2.2, 35.64], [-11.17, 7.9, 35.32], [-12.71, 0.42, 33.77], [-11.18, 2.13, 33.46], [-11.17, 6.63, 31.87], [-12.71, 0.35, 31.52], [-11.17, 0.92, 30.09], [-9.64, 2.59, 29.82], [-14.24, 3.7, 41.18], [-12.7, 5.1, 40.91], [-14.24, 5.74, 39.39], [-14.24, 3.47, 39.09], [-12.71, 3.98, 37.51], [-14.24, 5.67, 37.2], [-12.71, 6.2, 35.64], [-12.71, 3.91, 35.32], [-14.24, 4.42, 33.78], [-12.71, 6.13, 33.44], [-12.71, 2.64, 31.89], [-14.24, 4.38, 31.55], [-12.72, 4.8, 30.04], [-11.17, 6.54, 29.64], [-0.44, 7.69, 41.18], [-14.24, 1.11, 40.91], [-0.44, 1.75, 39.39], [-0.43, 7.46, 39.09], [-14.24, 7.97, 37.51], [-0.44, 1.68, 37.2], [-14.24, 2.2, 35.64], [-14.24, 7.9, 35.32], [-0.43, 0.43, 33.78], [-14.24, 2.13, 33.46], [-14.25, 6.64, 31.88], [-0.44, 0.37, 31.55], [-14.26, 0.91, 30.11], [-12.72, 2.61, 29.82], [-1.97, 3.7, 41.18], [-0.43, 5.1, 40.91], [-1.97, 5.74, 39.39], [-1.97, 3.47, 39.09], [-0.44, 3.98, 37.51], [-1.97, 5.67, 37.2], [-0.44, 6.2, 35.64], [-0.44, 3.91, 35.32], [-1.97, 4.42, 33.79], [-0.43, 6.13, 33.46], [-0.44, 2.65, 31.91], [-1.96, 4.38, 31.58], [-0.44, 4.82, 30.08], [-14.32, 6.59, 29.67], [-3.5, 7.69, 41.18], [-1.96, 1.11, 40.91], [-3.5, 1.75, 39.39], [-3.5, 7.46, 39.09], [-1.97, 7.97, 37.51], [-3.5, 1.68, 37.2], [-1.97, 2.2, 35.64], [-1.97, 7.9, 35.32], [-3.5, 0.43, 33.79], [-1.97, 2.13, 33.47], [-1.96, 6.65, 31.91], [-3.51, 0.37, 31.56], [-2.0, 0.92, 30.13], [-0.45, 2.58, 29.83], [-5.04, 3.7, 41.18], [-3.5, 5.1, 40.91], [-5.04, 5.74, 39.39], [-5.04, 3.47, 39.09], [-3.5, 3.98, 37.51], [-5.04, 5.67, 37.2], [-3.5, 6.2, 35.64], [-3.5, 3.91, 35.32], [-5.04, 4.43, 33.78], [-3.51, 6.13, 33.46], [-3.5, 2.67, 31.91], [-5.04, 4.39, 31.54], [-3.47, 4.86, 30.08], [-2.01, 6.57, 29.75], [-6.57, 7.69, 41.18], [-5.03, 1.11, 40.91], [-6.57, 1.75, 39.39], [-6.57, 7.46, 39.09], [-5.04, 7.97, 37.51], [-6.57, 1.68, 37.2], [-5.04, 2.2, 35.64], [-5.04, 7.9, 35.32], [-6.57, 0.43, 33.78], [-5.04, 2.14, 33.47], [-5.04, 6.65, 31.91], [-6.56, 0.37, 31.56], [-5.01, 0.89, 30.1], [-3.48, 2.65, 29.83]], "relaxed_positions_A": [[-7.67, 0.15, 6.82], [-3.84, 5.56, 7.01], [-5.51, 2.64, 7.74], [-2.16, 2.64, 7.75], [-3.84, 1.47, 8.16], [-7.68, 5.48, 9.09], [-5.98, 6.64, 9.53], [-1.7, 6.63, 9.53], [-7.67, 1.77, 10.31], [-3.84, 3.89, 10.64], [-3.84, 7.94, 12.14], [-7.67, 5.72, 12.51], [-1.67, 2.65, 13.22], [-6.0, 2.65, 13.22], [-7.67, 1.49, 13.67], [-3.84, 5.49, 14.59], [-2.16, 6.64, 15.05], [-5.51, 6.64, 15.05], [-3.84, 1.72, 15.76], [-7.67, 3.95, 16.13], [-7.67, 7.94, 17.61], [-3.84, 5.72, 17.98], [-5.51, 2.65, 18.7], [-2.16, 2.65, 18.7], [-3.84, 1.49, 19.15], [-7.67, 5.49, 20.07], [-6.0, 6.64, 20.52], [-1.67, 6.64, 20.52], [-7.67, 1.72, 21.24], [-3.84, 3.95, 21.61], [-3.77, 0.11, 22.77], [-7.64, 5.95, 23.55], [-1.71, 2.7, 24.05], [-5.88, 2.54, 24.13], [-7.7, 1.61, 24.59], [-4.67, 6.29, 27.3], [-0.74, 7.01, 27.8], [-6.46, 7.38, 27.69], [-3.42, 1.4, 26.83], [-7.36, 4.14, 26.86], [-0.0, 0.15, 6.82], [-11.51, 5.56, 7.01], [-13.18, 2.64, 7.74], [-9.83, 2.64, 7.75], [-11.51, 1.47, 8.16], [-0.01, 5.48, 9.09], [-13.65, 6.64, 9.53], [-9.37, 6.63, 9.53], [-15.34, 1.77, 10.31], [-11.51, 3.89, 10.64], [-11.51, 7.94, 12.14], [-15.34, 5.72, 12.51], [-9.34, 2.65, 13.22], [-13.67, 2.65, 13.22], [-15.34, 1.49, 13.67], [-11.51, 5.49, 14.59], [-9.83, 6.64, 15.05], [-13.18, 6.64, 15.05], [-11.51, 1.72, 15.76], [-15.34, 3.95, 16.13], [-15.34, 7.94, 17.61], [-11.51, 5.72, 17.98], [-13.18, 2.65, 18.7], [-9.83, 2.65, 18.7], [-11.51, 1.49, 19.15], [-15.34, 5.49, 20.07], [-13.67, 6.64, 20.52], [-9.34, 6.64, 20.52], [-15.34, 1.72, 21.24], [-11.51, 3.95, 21.61], [-11.52, 7.96, 23.02], [-15.28, 5.89, 23.61], [-9.28, 2.83, 23.96], [-13.65, 2.55, 24.03], [-0.05, 1.53, 24.56], [-12.7, 6.34, 25.9], [-9.57, 6.79, 27.8], [-12.79, 7.12, 27.86], [-11.15, 1.62, 26.57], [-15.01, 4.01, 26.84], [-8.13, 3.68, 41.18], [-6.59, 5.09, 40.92], [-8.13, 5.72, 39.39], [-8.13, 3.45, 39.09], [-6.6, 3.96, 37.51], [-8.13, 5.65, 37.2], [-6.6, 6.18, 35.65], [-6.6, 3.89, 35.33], [-8.13, 4.41, 33.79], [-6.6, 6.12, 33.47], [-6.59, 2.64, 31.9], [-8.13, 4.38, 31.59], [-6.61, 4.86, 30.08], [-5.07, 6.61, 29.75], [-9.67, 7.67, 41.18], [-8.13, 1.09, 40.92], [-9.67, 1.73, 39.39], [-9.67, 7.44, 39.09], [-8.13, 7.96, 37.51], [-9.67, 1.66, 37.2], [-8.13, 2.19, 35.65], [-8.13, 7.88, 35.33], [-9.67, 0.42, 33.77], [-8.13, 2.13, 33.47], [-8.14, 6.63, 31.9], [-9.66, 0.35, 31.55], [-8.1, 0.85, 30.14], [-6.61, 2.59, 29.83], [-11.2, 3.68, 41.18], [-9.66, 5.09, 40.92], [-11.2, 5.72, 39.39], [-11.2, 3.45, 39.09], [-9.67, 3.96, 37.51], [-11.2, 5.65, 37.2], [-9.67, 6.18, 35.65], [-9.67, 3.89, 35.33], [-11.2, 4.41, 33.79], [-9.67, 6.13, 33.46], [-9.66, 2.63, 31.91], [-11.2, 4.39, 31.61], [-9.68, 4.81, 30.13], [-8.08, 6.58, 29.71], [-12.74, 7.67, 41.18], [-11.2, 1.09, 40.92], [-12.73, 1.73, 39.39], [-12.73, 7.44, 39.09], [-11.2, 7.96, 37.51], [-12.73, 1.66, 37.2], [-11.2, 2.19, 35.65], [-11.2, 7.88, 35.33], [-12.73, 0.42, 33.76], [-11.2, 2.12, 33.46], [-11.2, 6.62, 31.87], [-12.74, 0.35, 31.53], [-11.19, 0.89, 30.12], [-9.68, 2.64, 29.83], [-14.27, 3.68, 41.18], [-12.73, 5.09, 40.92], [-14.27, 5.72, 39.39], [-14.27, 3.45, 39.09], [-12.74, 3.96, 37.51], [-14.27, 5.65, 37.2], [-12.73, 6.18, 35.65], [-12.73, 3.89, 35.33], [-14.27, 4.42, 33.78], [-12.73, 6.13, 33.45], [-12.73, 2.63, 31.9], [-14.27, 4.39, 31.58], [-12.72, 4.81, 30.09], [-11.16, 6.49, 29.64], [-0.46, 7.67, 41.18], [-14.26, 1.09, 40.92], [-0.46, 1.73, 39.39], [-0.46, 7.44, 39.09], [-14.27, 7.96, 37.51], [-0.46, 1.66, 37.2], [-14.27, 2.19, 35.65], [-14.27, 7.88, 35.33], [-0.46, 0.42, 33.78], [-14.27, 2.12, 33.46], [-14.27, 6.62, 31.88], [-0.48, 0.35, 31.57], [-14.31, 0.85, 30.13], [-12.7, 2.65, 29.82], [-2.0, 3.68, 41.18], [-0.46, 5.09, 40.92], [-2.0, 5.72, 39.39], [-1.99, 3.45, 39.09], [-0.46, 3.96, 37.51], [-2.0, 5.65, 37.2], [-0.46, 6.18, 35.65], [-0.46, 3.89, 35.33], [-2.0, 4.41, 33.79], [-0.46, 6.12, 33.47], [-0.47, 2.63, 31.91], [-1.99, 4.37, 31.6], [-0.46, 4.8, 30.1], [-14.38, 6.58, 29.68], [-3.53, 7.67, 41.18], [-1.99, 1.09, 40.92], [-3.53, 1.73, 39.39], [-3.53, 7.44, 39.09], [-2.0, 7.96, 37.51], [-3.53, 1.66, 37.2], [-2.0, 2.19, 35.65], [-2.0, 7.88, 35.33], [-3.53, 0.42, 33.79], [-2.0, 2.13, 33.47], [-1.98, 6.61, 31.91], [-3.54, 0.35, 31.59], [-2.04, 0.84, 30.14], [-0.47, 2.6, 29.83], [-5.07, 3.68, 41.18], [-3.53, 5.09, 40.92], [-5.06, 5.72, 39.39], [-5.06, 3.45, 39.09], [-3.53, 3.96, 37.51], [-5.06, 5.65, 37.2], [-3.53, 6.18, 35.65], [-3.53, 3.89, 35.33], [-5.06, 4.42, 33.78], [-3.53, 6.12, 33.47], [-3.53, 2.64, 31.91], [-5.06, 4.38, 31.58], [-3.51, 4.85, 30.12], [-2.05, 6.55, 29.75], [-6.6, 7.67, 41.18], [-5.06, 1.09, 40.92], [-6.6, 1.73, 39.39], [-6.6, 7.44, 39.09], [-5.06, 7.96, 37.51], [-6.6, 1.66, 37.2], [-5.06, 2.19, 35.65], [-5.06, 7.88, 35.33], [-6.6, 0.42, 33.78], [-5.06, 2.13, 33.47], [-5.06, 6.62, 31.92], [-6.59, 0.36, 31.58], [-5.04, 0.82, 30.14], [-3.51, 2.6, 29.83]], "largest_force_eV_per_A": 0.057}, "notes_on_the_results": {"warnings": ["The Fermi level has reached r²SCAN's own conduction band, whose carriers hold it back, so the barriers are less sure. The edges are read just behind the relaxed atoms.", "The joined cell has rearranged, moving an atom of S in Cs₂S₃ by 2.3 Å, and another search could end elsewhere.", "The crystals have begun to react or mix, and the values include that. These atoms have lost at least half of their shortest bonds to their own crystal, and are bonded to the other: 3 S of Cs₂S₃ (from S to Nb)."]}, "run_times": ["structure search with the learned potential PET-MAD and D3 (220 atoms): 501 s on 16 vCPUs (AMD EPYC).", "r²SCAN+rVV10 potentials and edges of a bulk crystal in our DFT code (10 atoms): 7 s on 16 vCPUs (AMD EPYC).", "HSE06 band edges of a bulk crystal in our DFT code (10 atoms): 14 s on 16 vCPUs (AMD EPYC).", "r²SCAN+rVV10 relaxation of a slab in our DFT code, 3 runs (80 to 220 atoms): 113 to 991 s each on 16 vCPUs (AMD EPYC, Intel Xeon).", "r²SCAN+rVV10 single point of a slab in our DFT code, 3 runs (80 to 220 atoms): 66 to 417 s each on 16 vCPUs (AMD EPYC, Intel Xeon)."]}